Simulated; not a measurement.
{"property": "local vibrational modes of a defect", "host": "bixbyite Sc₂O₃", "formula": "Sc2O3", "defect": "N on a site of O paired with Zr on a site of Sc", "symbol": "N_O–Zr_Sc", "charge": "0", "space_group_of_the_host": "Ia-3", "series": ["Local modes of N on a site of O paired with another defect, in bixbyite Sc₂O₃", "Local modes of N_O–Zr_Sc in bixbyite Sc₂O₃, by charge", "Local modes of N_O–Zr_Sc(0) across hosts"], "method": "Every value is calculated by DFT, and not measured, in the plane-wave PAW program VASP 6.6.1, and is in the meta-GGA r²SCAN unless it's under another method's name. The cell has 80 sites, on the lattice of r²SCAN in our DFT code, with one mean-value k-point, a cutoff of 500 eV and the PAW files N_GW_new, O_GW_new, Sc_sv_GW and Zr_sv_GW. Each run began with a rough one in PBEsol. The form and spin that it starts from were the lowest at this charge in HSE06, in a search of many sites, shapes and spins in our DFT code, on an earlier build, in which this charge is stable for some Fermi levels. That leaves out states whose carrier spreads into the host's bands. Such a search misses a lower form in about 4% of cases. r²SCAN relaxed that start, and moved the light atom (N#1) by ±0.02 Å along three axes. The other force constants began as the perfect supercell's in r²SCAN, with guessed springs for new bonds. Those that a local mode needs were then calculated, by further moves along it, until at least 95% of it lay along calculated moves. That analysis is by our own code. To compare methods, the screened hybrid HSE06 and the GGAs PBEsol and RPBE were each set to relax the defect in that cell, and to move it there along the highest of those modes, up to three (only the highest of a degenerate set), allowing for a small change in their shape. All keep that one lattice. Each method's own would change its values. There is no dispersion term, spin–orbit coupling, temperature or zero-point expansion of the lattice.", "lab_check": "For modes of heavier atoms, r²SCAN passed a check against 45 measured lines in semiconductors, with none in an oxide. It found no mode for one. Its harmonic values of the rest were 2.0% off on average and 9% at worst, and its changes between defects in one host were 8% off, with the right sign in 269 of the 270 that were over 3%. HSE06 was about 2% off, and PBEsol and RPBE 3 to 4% too low. Over both H and heavier atoms, 45 isotope shifts were 4.6% off. Most of the measured lines were read in abstracts, reviews and tables, and no mode in a gap of the host's bands was among them.", "known_error": "In 95 defects in oxides, nitrides and other crystals with wide gaps, a cell of about twice this size changed local modes by 0.5% on average and 2.6% at most, but for one that relaxed otherwise. A 2×2×2 k-mesh changed those of about 120 defects by 0.2% on average and 3% at most. Harder PAW files at 950 eV changed 115 defects' modes by 0.5% on average and 7% at most. Moving every atom changed three defects' by at most 0.2%. A mode near a band's edge can count as local in one cell and not in another, and one can be missed if it's weakly localised, above all in a gap, or if it lies mostly on a displaced neighbour. Under 1,000 cm⁻¹ HSE06's values, which come from its forces, are now and then rough. ", "definitions": "A local mode here lies outside the perfect crystal's phonon bands (over 1% above their top, or in a gap and 2.5% clear of them), and has at least 30% of its kinetic energy on the light atoms and their neighbours. The defect's other atoms may have modes of their own, which are given apart, and only where they were calculated and lie over 2% above the bands. The point group is that of the atoms within about 3 Å of the defect, to 0.05 Å. Modes that it makes degenerate are given as one, at their mean, since the cell's shape and its k-points can split them, and can lower the point group too. Wavenumbers are harmonic unless they're called anharmonic, and are for each element's commonest isotope. Whether a mode shows in infrared absorption or Raman scattering isn't calculated. A light atom's force constants and own wavenumbers are with every other atom held, along its three principal axes, and aren't lines of a spectrum. Its quartiles are those of the wavenumbers among which its kinetic energy along that axis is shared once all atoms move. Inside the host's bands these are rough, since they rest mostly on the perfect crystal's force constants, and are no sharp lines. A small v is a vacancy.", "structure_in_r²SCAN": {"shape": "One N lies on a 4-fold site of O, with 1 Zr at 2.02 Å and 3 Sc at 2.08 to 2.15 Å. One Zr lies on a 6-fold site of Sc, with 1 N at 2.02 Å and 5 O at 2.09 to 2.19 Å. Those two atoms are 2.02 Å apart.", "point_group": "C1", "atoms_Å": {"N#1": "0.000 0.000 0.000", "Zr#2": "1.450 -0.683 1.237", "Sc#3": "-0.953 -1.031 -1.536", "Sc#4": "-0.967 1.402 1.241", "Sc#5": "1.119 1.404 -1.188"}, "largest_force_left_eV/Å": 0.005}, "electrons_in_r²SCAN": {"net_spin_μB": 0, "least_gap_within_one_spin_at_the_k_point_eV": 3.98, "energies_of_other_net_spins_above_it_unrelaxed_eV": {"2 μB": 4.05}}, "top_of_the_host's_phonon_bands_in_r²SCAN": "703 cm⁻¹, from the force constants of a perfect cell of 160 sites. Those lack the long-range field of the longest longitudinal optical waves, which may lie higher, or in a gap. Without that field a gap among the optical bands can also close, and a mode in it then isn't listed.", "local_modes": [{"r²SCAN_wavenumber_cm⁻¹": 756, "degeneracy": 1, "lies": "8% above the host's phonon bands", "shares_of_its_kinetic_energy": {"N#1": 0.63}, "moves_for_a_longest_of_1": {"N#1": "-0.59 -0.02 -0.81", "Zr#2": "0.05 -0.01 0.04", "Sc#3": "0.04 0.02 0.08", "Sc#5": "0.03 -0.01 0.05"}, "changes_of_bonds_with_those_moves": {"N#1–Zr#2": 0.97, "N#1–Sc#3": -0.96, "N#1–Sc#4": 0.22, "N#1–Sc#5": -0.14}, "direction_of_N#1's_move": "9° from a ⟨110⟩ direction", "isotopes_in_r²SCAN": [{"change": "¹⁵N in place of ¹⁴N at N#1", "wavenumber_cm⁻¹": 741, "shift_cm⁻¹": -15.3}], "by_method_cm⁻¹": {"r²SCAN": 756, "HSE06": 764, "PBEsol": 730, "RPBE": 747}, "methods'_range_as_%_of_their_mean": 4.5}], "light_atoms_in_r²SCAN": [{"atom": "N#1", "neighbours_Å": {"Zr#2": 2.024, "Sc#3": 2.081, "Sc#4": 2.107, "Sc#5": 2.153}, "principal_axes": [{"axis": "-0.57 -0.07 -0.82", "force_constant_eV/Å²": 23.7, "own_wavenumber_cm⁻¹": 678, "quartiles_cm⁻¹": [570, 760, 760]}, {"axis": "-0.49 0.83 0.27", "force_constant_eV/Å²": 15.3, "own_wavenumber_cm⁻¹": 545, "quartiles_cm⁻¹": [470, 530, 640]}, {"axis": "0.66 0.56 -0.51", "force_constant_eV/Å²": 12.3, "own_wavenumber_cm⁻¹": 490, "quartiles_cm⁻¹": [380, 480, 570]}]}], "bonds_by_method_Å": {"N#1–Zr#2": {"r²SCAN": 2.024, "HSE06": 2.016, "PBEsol": 2.028, "RPBE": 2.025}}, "host_crystal": {"primitive_cell_Å": ["4.9169 4.9169 4.9169", "4.9169 -4.9169 -4.9169", "-4.9169 4.9169 -4.9169"], "supercell_matrices": {"80 sites": [[1, 0, 1], [0, 1, 1], [-1, -1, 0]]}}, "run_times": ["r²SCAN relaxation, force constants and local modes, in VASP, in the small cell (80 atoms): 1,728 s on 16 vCPUs (AMD EPYC).", "HSE06 relaxation and displacements, in VASP, in the small cell (80 atoms): 2,129 s on 32 vCPUs (AMD EPYC).", "PBEsol relaxation and displacements, in VASP, in the small cell (80 atoms): 553 s on 16 vCPUs (AMD EPYC).", "RPBE relaxation and displacements, in VASP, in the small cell (80 atoms): 634 s on 16 vCPUs (AMD EPYC).", "r²SCAN single point at another spin, in VASP, in the small cell (80 atoms): 365 s on 16 vCPUs (AMD EPYC)."]}